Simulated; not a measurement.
{"formula": "AuSiF6", "space_group": "P-1", "property": "effective masses", "method": {"name": "r²SCAN without spin–orbit coupling or phonons, as the bare bands' conductivity masses, averaged over each edge's carriers at 300 K", "program": "The DFT code and BoltzTraP2 26.3.1", "known_error": "We have no test on magnets or on bands as narrow as its electrons' and holes', whose masses depend strongly on the functional, and whose real carriers often hop as small polarons."}, "notes": ["A carrier's mass is the harmonic mean over directions.", "The distance to the next band is the least at one k-point, among the states within 0.1 eV of the edge.", "Spin–orbit coupling on its heavy atoms can change the masses markedly.", "The moments are held in their order, which a real crystal may have lost at 300 K. Another order, even of nearly the same energy, can halve or double a heavy mass.", "Values are capped at 50 mₑ. A heavier mass is only rough, and the interpolation's noise can make it far too light.", "The remaining notes are on the crystal's structure and ground state.", "With spin–orbit coupling a gap in r²SCAN is usually too narrow, so it needn't be nearer the real one than the gap without.", "r²SCAN can choose the wrong magnetic order, or give one to a crystal that really has none."], "caution": "Some of these results are doubtful; see the notes after them.", "structure": {"cell": {"a": 4.813, "b": 5.432, "c": 5.123, "alpha": 66.88, "beta": 89.76, "gamma": 58.04}, "sites": [["Au", "1a", 0, 0, 0], ["Si", "1f", 0.5, 0, 0.5], ["F", "2i", 0.1296, 0.1753, 0.2501], ["F", "2i", 0.2623, 0.1602, 0.7162], ["F", "2i", 0.4837, 0.3345, 0.3256]], "relaxed_in": "r²SCAN", "starting_structure": "a guess, made by putting other elements into a known structure and scaling its cell"}, "values": {"electron_mass_mₑ": "over 50", "electron_masses_by_direction_mₑ": {"at 14° from [101]": "over 50", "at 16° from [10−1]": "over 50", "at 6° from the normal to the ac plane": "over 50"}, "electron_mass_within_layers_mₑ": "over 50", "electron_density_of_states_mass_mₑ": 40, "effective_density_of_conduction_states_at_300_K_per_cm3": 6.4e+21, "distance_to_the_next_conduction_band_of_its_spin_eV": 2.33, "hole_mass_mₑ": "over 50", "hole_masses_by_direction_mₑ": {"at 15° from a": "over 50", "at 17° from c": "over 50", "at 8° from the normal to the ac plane": "over 50"}, "hole_mass_within_layers_mₑ": "over 50", "hole_density_of_states_mass_mₑ": 31, "effective_density_of_valence_states_at_300_K_per_cm3": 4.3e+21, "distance_to_the_next_valence_band_of_its_spin_eV": 0.33}, "ground_state": {"method": "r²SCAN", "program": "dft", "energy_above_hull_meV_per_atom": 54, "magnetic_order": "antiferromagnetic"}, "notes_on_the_results": {"notes": ["Electrons: 160 mₑ at 14° from [101], 230 at 16° from [10−1] and 2600 at 6° from the normal to the ac plane, with a harmonic mean of 270. Within the layers the mass runs from 160 mₑ at 12° from [101] to 230 at 16° from [10−1], with a harmonic mean of 190. Their density-of-states mass, with all bands and valleys, is 40.2 mₑ. At the edge's own wavevector, the next band of its spin lies 3.36 eV higher. Among the states within 0.1 eV of the edge, that vertical distance falls to about 2.33 eV.", "Holes: 60 mₑ at 15° from a, 120 at 17° from c and 1100 at 8° from the normal to the ac plane, with a harmonic mean of 110. Within the layers the mass runs from 60 mₑ at 15° from a to 120 at 15° from c, with a harmonic mean of 79. Their density-of-states mass, with all bands and valleys, is 30.8 mₑ. At the edge's own wavevector, the next band of its spin lies 0.41 eV lower. Among the states within 0.1 eV of the edge, that vertical distance falls to about 0.33 eV.", "The gap of these bands, 1.62 eV, is well under HSE06's, 3.24, so their edges may be other states than the real ones, or have other shapes.", "The magnetic cell is twice as large as the crystal's primitive cell. That folds the bands, so the next band can be the same one, brought from another wavevector.", "The remaining notes are on the crystal's structure and ground state.", "The crystal's relaxation moved far from the starting structure.", "Without a U, the gap in r²SCAN of a compound with moments on an open d shell can be several times too narrow."]}, "run_times": {"this_property": ["r²SCAN single point with band energies, 5 runs (16 atoms, 192 k-points, spin-polarised): from 14 s (bands at 1 k-point) to 39 s (bands at 320 k-points) on 16 vCPUs (AMD EPYC), summing to 2.2 min.", "BoltzTraP2, band interpolation and Boltzmann transport (16 atoms, 6 bands, 146 irreducible k-points): 5 s on 4 vCPUs (AMD EPYC).", "Together these used 36 vCPU-minutes."]}}